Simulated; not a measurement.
{"formula": "Ag3PS3", "space_group": "R3c", "property": "effective masses", "method": {"name": "r²SCAN without spin–orbit coupling or phonons, as the bare bands' conductivity masses, averaged over each edge's carriers at 300 K", "program": "The DFT code and BoltzTraP2 26.3.1", "known_error": "In our tests against HSE06 with spin–orbit coupling, r²SCAN's mean masses were 8% off for the electrons of 12 semiconductors and 13% off for the holes of nine, which were mostly too light."}, "notes": ["A carrier's mass is the harmonic mean over directions.", "The distance to the next band is the least at one k-point, among the states within 0.1 eV of the edge.", "Coordinates of k are in the reciprocal axes of the conventional cell.", "The remaining notes are on the crystal's structure and ground state.", "r²SCAN puts Cu's and Ag's filled d levels too high, so such a compound's gap is typically 0.6 to 1.1 eV too narrow, and can close."], "caution": "The crystal's structure or ground state is in some doubt; see the notes after the results.", "structure": {"cell": {"a": 10.458, "c": 9.39}, "sites": [["Ag", "18b", 0.0434, 0.4219, 0], ["P", "6a", 0, 0, 0.1068], ["S", "18b", 0.2106, 0.0967, 0.0019]], "relaxed_in": "r²SCAN", "starting_structure": "a guess, made by putting other elements into another crystal's structure, and relaxing or resizing it with learned potentials"}, "values": {"electron_mass_mₑ": 0.52, "electron_masses_by_direction_mₑ": {"in the ab plane": 0.49, "along c": 0.6}, "electron_density_of_states_mass_mₑ": 1.1, "effective_density_of_conduction_states_at_300_K_per_cm3": 2.8e+19, "conduction_bottom_at": "zone-boundary point k = (0.5, 0.5, 0)", "distance_to_the_next_conduction_band_eV": 0.5, "hole_mass_mₑ": 0.58, "hole_masses_by_direction_mₑ": {"in the ab plane": 0.46, "along c": 1.2}, "hole_density_of_states_mass_mₑ": 0.62, "effective_density_of_valence_states_at_300_K_per_cm3": 1.2e+19, "valence_top_at": "Γ", "distance_to_the_next_valence_band_eV": 1.14}, "ground_state": {"method": "r²SCAN", "program": "dft", "energy_above_hull_meV_per_atom": 66, "magnetic_order": "none"}, "notes_on_the_results": {"notes": ["The remaining notes are on the crystal's structure and ground state.", "Another structure of this formula, one built by analogy with a form of Ag₃AsS₃, in space group C2/c, lies 35 meV per atom below the crystal."]}, "run_times": {"this_property": ["r²SCAN single point with band energies, 2 runs (14 atoms, 54 k-points): 19 s (bands at 29 k-points) and 24 s (bands at 48 k-points) on 4 vCPUs (AMD EPYC).", "r²SCAN single point with band energies, 4 runs (14 atoms, 54 k-points): from 22 s (bands at 165 k-points) to 28 s (bands at 320 k-points) on 16 vCPUs (AMD EPYC), summing to 96 s.", "BoltzTraP2, band interpolation and Boltzmann transport (14 atoms, 3 bands, 461 irreducible k-points): 9 s on 4 vCPUs (Intel Xeon).", "Together these used 29 vCPU-minutes."]}}